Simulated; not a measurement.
{"material": "amorphous La₅₄Si₄₆ oxynitride with 8% N", "family": "silicate, aluminate and oxynitride glasses", "design": {"Al": 0, "Mg": 0, "Sr": 0, "La": 54, "Y": 0, "Sc": 0, "Ta": 0, "Ti": 0, "nitrogen": 8}, "nominal_atomic_percent": {"La": 20.27, "Si": 17.27, "O": 57.46, "N": 5.0}, "method": "One small cell of this glass, which a learned potential quenched from the melt. r²SCAN in the DFT code relaxed the atoms without spin, in a cell whose volume the potential had set, and HSE06 was run on the result. A gap lies between a cell's highest filled and lowest empty levels at Γ, so tail and defect states count. The formation energy is from the elements' crystals and O₂ and N₂ molecules, with no correction. The quench is many orders of magnitude faster than any real melt's, and the glass has no hydrogen or pores, so a deposited film may be denser or lighter. This composition may crystallise, unmix or lose nitrogen when it is really melted.", "check_against_measurements": "None of these values has been checked against measurements.", "atoms_in_the_cell": {"La": 16, "N": 4, "O": 44, "Si": 13}, "shows_crystalline_order": false, "formation_energy_ev_per_atom": -3.222, "r2scan_gap_ev": 4.195, "hse06_gap_ev": 5.239, "relaxation": {"converged": true, "steps": 8, "energy_change_ev": -0.128, "largest_force_left_ev_per_angstrom": 0.043}, "structure_from_the_learned_potential": {"cubic_cell_side_angstrom": 10.456, "positions_angstrom": {"La": [[8.04, 0.539, 3.637], [4.07, 9.952, 2.305], [1.181, 1.988, 3.658], [8.747, 8.122, 6.463], [1.257, 6.688, 3.126], [9.408, 0.952, 10.372], [8.683, 3.315, 7.439], [5.455, 6.511, 9.422], [5.975, 5.02, 5.849], [6.133, 2.498, 1.004], [7.782, 7.505, 1.861], [9.622, 4.33, 1.107], [6.551, 0.674, 7.772], [4.901, 1.942, 4.913], [1.292, 7.594, 9.494], [2.853, 9.383, 6.123]], "N": [[1.102, 5.694, 0.965], [10.229, 6.383, 5.289], [2.434, 1.244, 9.581], [5.017, 0.29, 10.229]], "O": [[9.561, 4.772, 9.134], [6.47, 8.804, 8.931], [5.668, 6.584, 3.436], [5.747, 5.057, 1.12], [7.425, 5.688, 7.89], [2.924, 0.723, 4.563], [1.044, 7.942, 7.129], [8.333, 4.451, 5.321], [3.093, 9.059, 8.942], [1.921, 8.939, 2.353], [4.334, 5.164, 7.692], [2.951, 1.542, 1.858], [7.859, 6.176, 10.435], [6.781, 0.468, 5.523], [1.75, 5.381, 7.036], [5.439, 3.955, 3.479], [8.823, 5.699, 3.005], [3.616, 3.955, 5.527], [2.473, 3.041, 7.655], [5.55, 8.29, 0.906], [1.234, 0.654, 7.089], [10.339, 0.358, 2.49], [8.29, 2.34, 1.711], [4.586, 8.855, 4.397], [4.162, 0.468, 7.566], [7.566, 9.922, 0.713], [0.32, 9.425, 0.267], [3.459, 5.478, 2.27], [9.826, 1.856, 5.602], [2.415, 7.13, 5.141], [9.391, 7.385, 8.597], [0.21, 4.167, 3.732], [6.349, 7.399, 5.881], [7.565, 2.147, 9.36], [9.922, 8.205, 2.443], [0.079, 2.284, 8.632], [5.8, 1.084, 2.841], [6.357, 2.91, 6.708], [3.308, 6.265, 10.139], [3.056, 3.68, 0.322], [9.051, 0.087, 7.605], [0.743, 2.515, 0.968], [7.215, 8.695, 3.812], [10.085, 9.738, 5.351]], "Si": [[9.48, 5.113, 4.408], [2.696, 5.227, 0.762], [5.082, 5.248, 2.581], [3.693, 0.108, 9.129], [1.211, 6.646, 6.15], [8.589, 6.052, 8.993], [5.903, 7.953, 4.432], [0.418, 9.393, 1.897], [3.074, 4.395, 6.989], [2.294, 2.227, 0.543], [1.564, 1.859, 8.227], [10.13, 0.489, 6.437], [6.172, 9.48, 10.396]]}}, "structure_relaxed_by_dft": {"cubic_cell_side_angstrom": 10.456, "positions_angstrom": {"La": [[7.987, 0.57, 3.584], [4.074, 9.945, 2.275], [1.164, 1.959, 3.642], [8.784, 8.081, 6.52], [1.223, 6.706, 3.159], [9.402, 0.948, 10.365], [8.725, 3.342, 7.403], [5.451, 6.511, 9.439], [5.976, 5.022, 5.857], [6.13, 2.486, 0.942], [7.767, 7.497, 1.863], [9.634, 4.322, 1.089], [6.56, 0.702, 7.73], [4.877, 1.972, 4.878], [1.294, 7.594, 9.521], [2.81, 9.37, 6.114]], "N": [[1.089, 5.72, 0.993], [10.231, 6.31, 5.348], [2.444, 1.258, 9.591], [5.039, 0.305, 10.216]], "O": [[9.59, 4.793, 9.11], [6.45, 8.784, 8.911], [5.667, 6.579, 3.468], [5.74, 5.109, 1.132], [7.472, 5.741, 7.857], [2.904, 0.71, 4.552], [1.046, 7.89, 7.172], [8.297, 4.393, 5.255], [3.08, 9.064, 8.99], [1.911, 8.952, 2.345], [4.343, 5.132, 7.746], [2.987, 1.571, 1.857], [7.865, 6.15, 10.436], [6.717, 0.553, 5.45], [1.76, 5.354, 7.101], [5.425, 3.964, 3.471], [8.884, 5.72, 3.0], [3.642, 4.028, 5.536], [2.499, 2.984, 7.586], [5.543, 8.293, 0.887], [1.231, 0.627, 7.124], [10.319, 0.357, 2.469], [8.263, 2.314, 1.704], [4.544, 8.852, 4.399], [4.16, 0.428, 7.558], [7.558, 9.924, 0.677], [0.317, 9.431, 0.268], [3.445, 5.503, 2.303], [9.853, 1.8, 5.575], [2.405, 7.092, 5.183], [9.379, 7.424, 8.668], [0.203, 4.122, 3.744], [6.384, 7.453, 5.872], [7.593, 2.153, 9.347], [9.905, 8.223, 2.453], [0.085, 2.3, 8.644], [5.788, 1.083, 2.794], [6.383, 2.929, 6.725], [3.31, 6.298, 10.179], [3.056, 3.71, 0.343], [9.028, 0.081, 7.559], [0.76, 2.519, 0.98], [7.141, 8.741, 3.74], [10.205, 9.665, 5.394]], "Si": [[9.476, 5.074, 4.405], [2.682, 5.258, 0.792], [5.067, 5.264, 2.592], [3.705, 0.109, 9.133], [1.223, 6.598, 6.194], [8.601, 6.056, 9.0], [5.885, 7.981, 4.435], [0.407, 9.396, 1.892], [3.089, 4.389, 7.011], [2.309, 2.246, 0.552], [1.564, 1.849, 8.232], [10.15, 0.449, 6.427], [6.173, 9.47, 10.367]]}}, "run_times": ["a learned potential's quench at 7 K/ps in LAMMPS, 4 melts to a run, 4 runs (397 to 402 atoms): 3,404 to 3,783 s each on 4 vCPUs (AMD EPYC).", "a learned potential's quench of 6 small cells in LAMMPS (80 atoms): 194 s on 4 vCPUs (AMD EPYC).", "r²SCAN relaxation, 6 runs (77 to 80 atoms): 27 to 85 s each on 16 vCPUs (AMD EPYC, Intel Xeon).", "r²SCAN single point, 6 runs (77 to 80 atoms): 5 to 13 s each on 16 vCPUs (AMD EPYC, Intel Xeon).", "HSE06 single point, 6 runs (77 to 80 atoms): 13 to 40 s each on 16 vCPUs (AMD EPYC, Intel Xeon)."]}